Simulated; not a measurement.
{"formula": "MnAsO2At", "space_group": "P2_1/m", "property": "orbital make-up of the electronic states", "method": {"name": "r²SCAN, with Löwdin's projections of the states", "program": "our DFT code", "known_error": "In our tests on 61 crystals, our DFT code and VASP agreed within 0.05 eV on a centre and 1 point on a share nine times in ten, but another choice of orbitals often changes a share by 10 to 60% of itself, and typically moves a centre by 0.1 eV, or by 0.3 for an early metal's d and 0.7 for a metal's p."}, "notes": ["Our DFT code projects the states on free atoms' orbitals, made orthogonal by Löwdin's method, and our own script averages over energy, so counts and shares are approximate.", "A shell's centre is the mean energy of the middle 80% of its filled states, over all its element's atoms, and its marks are the means around their 10% and 90% points. Its count includes its share of the bonds, so a formally empty shell has one too.", "What a shell has below the lowest energy that is counted, as in the 2s bands of N, O and F, is left out, so its count can be short.", "Energies are from the valence-band top, and states are counted down to −12 eV, or −17 for As 4s. A shell may have gaps between its marks, so its centre is a mean and needn't be a level. Weight in a distant band can pull a mark far out, and the centre too.", "The shares of the highest filled and the lowest empty state are means over any states that are degenerate with them. Those within 0.3 eV can differ, since a flatter band nearby can outweigh that state.", "The rest of the states lies in shells that aren't named, such as most elements' outer s, or in no orbital, as between the atoms. Most metals' empty p shells aren't projected on, so their neighbours' counts and shares take in part of that weight.", "These states are calculated without spin–orbit coupling, which would split At 6p.", "The remaining notes are on the crystal's structure and ground state.", "Nearly all the compounds of At from which the hull is built are copies of like elements' compounds, so a missing competing phase is likelier than usual.", "Spin–orbit coupling, left out unless a result names it, is strong in At. In our r²SCAN tests it raised four astatides' formation energies by 0.2 eV per At atom, lowered KAtF₄'s by as much, and narrowed the astatides' gaps by up to 0.9 eV.", "With spin–orbit coupling a gap in r²SCAN is usually too narrow, so it needn't be nearer the real one than the gap without.", "r²SCAN can choose the wrong magnetic order, or give one to a crystal that really has none."], "caution": "The crystal's structure or ground state is in some doubt; see the notes after the results.", "structure": {"cell": {"a": 6.964, "b": 3.957, "c": 7.05, "beta": 104.56}, "sites": [["Mn", "2e", 0.1627, 0.25, 0.4279], ["As", "2e", 0.1243, 0.25, 0.9021], ["O", "2e", 0.9667, 0.25, 0.654], ["O", "2e", 0.9671, 0.25, 0.0847], ["At", "2e", 0.5539, 0.25, 0.2808]], "relaxed_in": "r²SCAN", "starting_structure": "a guess, made by putting other elements into another crystal's structure, with its cell estimated from like compounds, by learned potentials and a fit to DFT's volumes"}, "values": {"filled_shells": {"Mn 3d": {"electrons_per_atom": 5.2, "centre_eV": -3.14, "lower_mark_eV": -5.0, "upper_mark_eV": -1.7}, "As 4s": {"electrons_per_atom": 1.5, "centre_eV": -8.89, "lower_mark_eV": -12.1, "upper_mark_eV": -1.7}, "As 4p": {"electrons_per_atom": 1.7, "centre_eV": -5.49, "lower_mark_eV": -7.9, "upper_mark_eV": -2.1}, "O 2p": {"electrons_per_atom": 4.9, "centre_eV": -5.08, "lower_mark_eV": -8.0, "upper_mark_eV": -2.4}, "At 6p": {"electrons_per_atom": 5.4, "centre_eV": -2.17, "lower_mark_eV": -4.2, "upper_mark_eV": -0.6}}, "shares_within_0.3_eV_of_the_valence_band_top_percent": {"At 6p": 86, "Mn 3d": 8, "O 2p": 3, "As 4p": 1, "As 4s": 1, "the rest": 1}, "shares_within_0.3_eV_of_the_conduction_band_bottom_percent": {"Mn 3d": 71, "As 4p": 11, "O 2p": 3, "At 6p": 2, "the rest": 13}, "shares_of_the_highest_filled_state_percent": {"At 6p": 89, "Mn 3d": 7, "O 2p": 3, "the rest": 1}, "shares_of_the_lowest_empty_state_percent": {"Mn 3d": 76, "As 4p": 5, "O 2p": 2, "At 6p": 1, "As 4s": 1, "the rest": 15}}, "ground_state": {"method": "r²SCAN", "program": "our DFT code", "energy_above_hull_meV_per_atom": 167, "magnetic_order": "antiferromagnetic"}, "notes_on_the_results": {"notes": ["The remaining notes are on the crystal's structure and ground state.", "A non-collinear magnetic order, of which none was calculated, is likely to be lower.", "The ground state's band edges weren't searched for again with spin–orbit coupling, so its gap with that may be too wide.", "Without a U, the gap in r²SCAN of a compound with moments on an open d shell can be several times too narrow."]}, "run_times": {"this_property": ["Our DFT code, r²SCAN single point with density of states (20 atoms, 84 k-points, 560-point k-mesh for the density of states, spin-polarised): 2.3 min on 16 vCPUs (Intel Xeon)."]}}